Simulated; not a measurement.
{"formula": "La5Ni6Al11", "space_group": "Cmmm", "property": "plasma frequency and Fermi velocity", "method": {"name": "r²SCAN", "program": "The DFT code and BoltzTraP2 26.3.1", "known_error": "In our tests on 28 metals, its plasma frequencies missed the measured ones by 13% in the median and were mostly too high, most of all in the magnets Fe and FeSn, at 1.7 and 2.6 times the measured."}, "notes": ["BoltzTraP2 interpolated the bands from 235 irreducible k-points. The sums over the Fermi surface are at 300 K, without spin–orbit coupling. The plasma frequency is Drude's, unscreened. All electrons are taken to have one mean free path λ, which isn't calculated. Correlations that make electrons heavier are left out."], "values": {"plasma_frequency_eV": 2.25, "rms_fermi_velocity_1e5_m_per_s": 3.13, "resistivity_times_mean_free_path_1e-16_ohm_m2": 33.4, "lowest_plasma_frequency_eV": 1.43, "highest_plasma_frequency_eV": 3.06, "resistivity_times_mean_free_path_along_best_axis_1e-16_ohm_m2": 21.1, "resistivity_times_mean_free_path_along_worst_axis_1e-16_ohm_m2": 69.6}, "structure": {"cell": {"a": 13.814, "b": 14.17, "c": 4.19}, "sites": [["La", "2a", 0, 0, 0], ["La", "8q", 0.1428, 0.3249, 0.5], ["Ni", "4i", 0, 0.4102, 0], ["Ni", "8q", 0.0893, 0.1364, 0.5], ["Al", "2c", 0.5, 0, 0.5], ["Al", "4g", 0.3387, 0, 0], ["Al", "4h", 0.199, 0, 0.5], ["Al", "4i", 0, 0.2185, 0], ["Al", "8p", 0.1859, 0.1394, 0]], "relaxed_in": "r²SCAN", "starting_structure": "a guess, made by putting other elements into another crystal's structure, and relaxing or resizing it with learned potentials"}, "ground_state": {"method": "r²SCAN", "program": "dft", "energy_above_hull_meV_per_atom": 65, "magnetic_order": "none"}, "notes_on_the_results": {"notes": ["The plasma frequency is 3.06 eV along c, 1.95 along b and 1.43 along a, with a root mean square of 2.25. On their own k-mesh, these sums have 0.37 states per eV and atom at the Fermi level.", "The resistivity times λ is 21.1 × 10⁻¹⁶ Ω m² along c, 35.5 along b and 69.6 along a, with a harmonic mean of 33.4."]}, "run_times": {"this_property": ["r²SCAN single point with band energies, 5 runs (22 atoms, 108 k-points): from 13 s (bands at 46 k-points) to 73 s (bands at 320 k-points) on 16 vCPUs, summing to 2.6 min.", "BoltzTraP2, band interpolation and Boltzmann transport, 3 runs (22 atoms, 11 bands): from 5 s (46 irreducible k-points) to 5 s (235 irreducible k-points) on 4 vCPUs (AMD EPYC), summing to 15 s.", "Together these used 43 vCPU-minutes."]}}